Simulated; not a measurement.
{"formula": "CaPdAl3", "space_group": "Pnma", "property": "plasma frequency and Fermi velocity", "method": {"name": "r²SCAN", "program": "The DFT code and BoltzTraP2 26.3.1", "known_error": "In our tests on 28 metals, its plasma frequencies missed the measured ones by 13% in the median and were mostly too high, most of all in the magnets Fe and FeSn, at 1.7 and 2.6 times the measured."}, "notes": ["BoltzTraP2 interpolated the bands from 1686 irreducible k-points. The sums over the Fermi surface are at 300 K, without spin–orbit coupling. The plasma frequency is Drude's, unscreened. All electrons are taken to have one mean free path λ, which isn't calculated. Correlations that make electrons heavier are left out."], "values": {"plasma_frequency_eV": 3.72, "rms_fermi_velocity_1e5_m_per_s": 5.9, "resistivity_times_mean_free_path_1e-16_ohm_m2": 22.4, "lowest_plasma_frequency_eV": 2.69, "highest_plasma_frequency_eV": 4.91, "resistivity_times_mean_free_path_along_best_axis_1e-16_ohm_m2": 13.6, "resistivity_times_mean_free_path_along_worst_axis_1e-16_ohm_m2": 37.7}, "structure": {"cell": {"a": 8.34, "b": 4.165, "c": 11.116}, "sites": [["Ca", "4c", 0.1822, 0.25, 0.0072], ["Pd", "4c", 0.119, 0.25, 0.3617], ["Al", "4c", 0.0558, 0.25, 0.5883], ["Al", "4c", 0.3477, 0.25, 0.7221], ["Al", "4c", 0.3944, 0.25, 0.2796]], "relaxed_in": "r²SCAN", "starting_structure": "a guess, made by putting other elements into a known structure and scaling its cell"}, "ground_state": {"method": "r²SCAN", "program": "dft", "energy_above_hull_meV_per_atom": 54, "magnetic_order": "none"}, "notes_on_the_results": {"notes": ["The plasma frequency is 4.91 eV along b, 3.20 along a and 2.69 along c, with a root mean square of 3.72. On their own k-mesh, these sums have 0.29 states per eV and atom at the Fermi level.", "The resistivity times λ is 13.6 × 10⁻¹⁶ Ω m² along b, 29.4 along a and 37.7 along c, with a harmonic mean of 22.4."]}, "run_times": {"this_property": ["r²SCAN single point with band energies, 10 runs (20 atoms, 120 k-points): from 12 s (bands at 46 k-points) to 83 s (bands at 843 k-points) on 16 vCPUs (Intel Xeon), summing to 6.9 min.", "BoltzTraP2, band interpolation and Boltzmann transport, 5 runs (20 atoms, 12 bands): from 5 s (46 irreducible k-points) to 17 s (1,686 irreducible k-points) on 4 vCPUs (AMD EPYC), summing to 42 s.", "Together these used 1.9 vCPU-hours."]}}